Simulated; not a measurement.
{"formula": "GdY(PO4)2", "space_group": "I-4m2", "property": "magnetic ground state among collinear orders", "method": {"name": "r²SCAN", "program": "dft", "known_error": "On compounds whose moments are Gd's in our tests, it told rightly whether a magnet has a net moment or is an antiferromagnet in 74 of 88, and gave a net moment to 14 of the 68 antiferromagnets. Its competing phases and elements may have used any of our builds. Put on one zero, their energies agreed within 0.13 meV per atom in nine of ten, but about one magnetic run in fifty ended in another state."}, "notes": ["The moments are spins alone, and a site's is that within a sphere whose radius is about 0.4 of its atom's shortest bond.", "The gap in r²SCAN is typically 20 to 30% too narrow, by our tests."], "caution": "Some of these results are doubtful; see the notes after them.", "values": {"magnetic_order": "ferromagnetic", "kind_of_order_is_decided_in_this_method": false, "net_moment_μB_per_formula_unit": 7.0, "magnetisation_T": 0.56, "site_moments_μB": {"Gd": 6.88}}, "structure": {"cell": {"a": 6.947, "c": 6.063}, "sites": [["Gd", "2a", 0, 0, 0], ["Y", "2c", 0, 0.5, 0.25], ["P", "2b", 0, 0, 0.5], ["P", "2d", 0, 0.5, 0.75], ["O", "8i", 0.1749, 0, 0.6568], ["O", "8i", 0.3271, 0, 0.0909]], "relaxed_in": "r²SCAN", "starting_structure": "a guess, made by putting other elements into another crystal's structure, and relaxing or resizing it with learned potentials"}, "ground_state": {"method": "r²SCAN", "program": "dft", "energy_above_hull_meV_per_atom": 2}, "notes_on_the_results": {"notes": ["The lowest orders that were compared lie within 1 meV per magnetic atom of each other, so in this method the crystal would order only below about 10 K, if at all, unless other pairs of spins couple more strongly.", "The magnetic order is undecided, since the lowest states are too close to rank with confidence. One of them has opposed spins and no net moment, and the values are for another.", "This is the lowest state found from five collinear starts. With the full k-points, and relaxed only where that promised a gain, the best other state, in which the share of Gd–Gd pairs that are opposed is half at 5.77 Å, none at 6.06 Å and all at 6.95 Å, lies within 0.1 meV per Gd of it."]}}